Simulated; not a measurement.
{"formula": "Bi12NbO20", "space_group": "I23", "property": "orbital make-up of the electronic states", "method": {"name": "r²SCAN, with Löwdin's projections of the states", "program": "our DFT code", "known_error": "In our tests on 61 crystals, our DFT code and VASP agreed within 0.05 eV on a centre and 1 point on a share nine times in ten, but another choice of orbitals often changes a share by 10 to 60% of itself, and typically moves a centre by 0.1 eV, or by 0.3 for an early metal's d and 0.7 for a metal's p."}, "notes": ["Our DFT code projects the states on free atoms' orbitals, made orthogonal by Löwdin's method, and our own script averages over energy, so counts and shares are approximate.", "A shell's centre is the mean energy of the middle 80% of its filled states, over all its element's atoms, and its marks are the means around their 10% and 90% points. Its count includes its share of the bonds, so a formally empty shell has one too.", "What a shell has below the lowest energy that is counted, as in the 2s bands of N, O and F, is left out, so its count can be short.", "Energies are from the Fermi level, and states are counted down to −12 eV, or −17 for Bi 6s. A shell may have gaps between its marks, so its centre is a mean and needn't be a level. Weight in a distant band can pull a mark far out, and the centre too.", "Densities of states are of both spins, and are converged to about 5%, except beside narrow peaks and in dips. Those at the Fermi level are averaged over about 0.1 eV, so beside a steep edge they take in its tail.", "The rest of the states lies in shells that aren't named, such as most elements' outer s, or in no orbital, as between the atoms. Most metals' empty p shells aren't projected on, so their neighbours' counts and shares take in part of that weight.", "These states are calculated without spin–orbit coupling, which would split Bi 6p."], "caution": "The crystal's structure or ground state is in some doubt; see the notes after the results.", "values": {"filled_shells": {"Bi 6s": {"electrons_per_atom": 1.7, "centre_eV": -11.21, "lower_mark_eV": -13.0, "upper_mark_eV": -4.1}, "Bi 6p": {"electrons_per_atom": 1.4, "centre_eV": -6.24, "lower_mark_eV": -7.7, "upper_mark_eV": -3.6}, "Nb 4d": {"electrons_per_atom": 2.7, "centre_eV": -6.58, "lower_mark_eV": -7.6, "upper_mark_eV": -5.0}, "O 2p": {"electrons_per_atom": 4.8, "centre_eV": -5.36, "lower_mark_eV": -7.4, "upper_mark_eV": -3.8}}, "states_at_the_fermi_level_per_eV_per_atom": 0.15, "mean_states_per_eV_per_atom_in_ranges_from_the_fermi_level": {"−1.5 to 0 eV": 0.02, "−0.3 to 0 eV": 0.096, "0 to 0.3 eV": 0.17, "0 to 1.5 eV": 0.36}, "shares_at_the_fermi_level_percent": {"Bi 6p": 66, "O 2p": 14, "Bi 6s": 4, "Nb 4d": 1, "the rest": 15}, "states_at_the_fermi_level_per_eV_per_atom_of_its_element": {"Bi 6s": 0.018, "Bi 6p": 0.28, "Nb 4d": 0.05, "O 2p": 0.036}}, "structure": {"cell": {"a": 10.313}, "sites": [["Bi", "24f", 0.0211, 0.1768, 0.3246], ["Nb", "2a", 0, 0, 0], ["O", "8c", 0.1914, 0.1914, 0.1914], ["O", "8c", 0.396, 0.396, 0.396], ["O", "24f", 0.0096, 0.366, 0.7463]], "relaxed_in": "r²SCAN", "starting_structure": "a guess, made by putting other elements into another crystal's structure, and relaxing or resizing it with learned potentials"}, "ground_state": {"method": "r²SCAN", "program": "our DFT code", "energy_above_hull_meV_per_atom": 31, "magnetic_order": "none"}, "notes_on_the_results": {"notes": ["Within 1.5 eV of the Fermi level the density of states, per eV and atom and averaged over about 0.1 eV, is highest (0.57) at +1.35 eV. Unaveraged, it is under 0.002, as in a gap or a very light band, from about −3.19 to −0.39 eV.", "The remaining notes are on the crystal's structure and ground state.", "The ground state's Fermi level lies about 0.4 eV above a gap of about 2.8 eV, with 1 electron between them for every 33 atoms. A functional without exact exchange, or a high symmetry, can spread out a carrier that the real crystal traps."]}, "run_times": {"this_property": ["Our DFT code, r²SCAN single point with density of states (33 atoms, 5×5×5 k-mesh, 9×9×9 k-mesh for the density of states): 71 s on 16 vCPUs (AMD EPYC)."]}}